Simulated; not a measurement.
{"reaction": "Ni(tmeda)Cl2 + Cl → Ni(CH3N(CH3)CH2CHN(CH3)CH3)Cl2 + HCl", "what": "Abstraction in the gas: Cl takes H from C.", "abbreviations": {"tmeda": "tetramethylethylenediamine, C6H16N2"}, "about": "One reaction of two uncharged molecules in the gas. The first is a precursor for atomic layer or chemical vapour deposition, a fragment of one or the product of its earlier exchanges, and the other a co-reactant, etchant, by-product or radical that it may meet. Such reactions run where doses overlap, and are only analogues of those on a surface. The reaction was listed by rule, so the same pair may react faster in another way, and its molecules may never have been made. Each is taken as a monomer, though some, such as BH3 and many of Al's, dimerise. Formulas show which atoms are joined, and no multiple bonds.", "method": {"program": "PySCF 2.15.1, in Gaussian basis sets with density fitting. Elements beyond Kr have scalar-relativistic core potentials, and lighter ones no relativity.", "search": "The learned potential OrbMol-v2 searched each molecule's shapes, conformers and spins. It sought the path from random guesses with the bonds half made, and by drawing the free molecules together, and followed each saddle down on both sides. Isomers of one complex are taken to interconvert freely.", "structures": "The lowest few forms of each molecule and the lowest path's saddles were relaxed in ωB97X-D3(BJ), in def2-TZVP with def2-SVP on C and H. So were that path's intermediates, and the reactants' complex and the deepest one where the potential binds them by over 34 kJ/mol, in one whole spin. That functional also gave the harmonic vibrations (by finite differences), the dipoles, the Mayer bond orders and the Hirshfeld charges, whose free atoms are spherical, spin-restricted Hartree–Fock ones.", "energies": "Single points on those structures in def2-TZVPD, with no counterpoise correction. ωB97M-V is the main method, and each molecule has the spin that is lowest in it. Open shells are unrestricted, and so is a singlet saddle, pair's complex or molecule with a partly filled d shell, where ωB97X-D3(BJ) finds that lower. Those states were tested for stability only in that functional, from which the others start. The d⁰ molecules of Cr, Ru and Os were tested too, unless a doubt says otherwise, but are taken as open shells only where all four functionals prefer that by 8 kJ/mol or more, since exact exchange favours it. Other singlet molecules are restricted and untested. r²SCAN has no exact exchange, and usually puts barriers too low. Spin–orbit coupling is left out, but for the levels of free O, OH and halogen atoms, which are from separate first-order PBE0 runs in our DFT code.", "thermal_terms": "Ideal gases at 1 bar, of rigid rotors with unscaled harmonic vibrations, each in one conformer. The entropy of modes under about 100 cm⁻¹ is damped by Grimme's formula. All the methods share these terms.", "rates": "Transition-state theory from the free reactants over each saddle, with Eckart's tunnelling. That is in series with their meeting, as hard spheres 5 Å across, and with the products' parting, by detailed balance with such a meeting (or for a single product, with its falling apart at kT/h). They're forward rates, in the limit of high pressure, with any complex in a steady state. An error of 10 kJ/mol changes one eightfold at 300 °C. The shared entropies' error can be tenfold too, and isn't in the spread."}, "known_errors": ["Against measurements on small molecules, ωB97M-V missed three of our five marks. Its reaction enthalpies are off by 7 kJ/mol on average (8%) in 27 cases with no transition metal, which passed, and by 20 (24%) in 14 with one, which missed. Its 16 rates of abstraction are off threefold on average, which passed. Its 12 other rates are off twentyfold, and their changes between like cases by 106%, which missed. The worst are its only two of transition metals: Ti(NMe2)4 with NH3 is ten million times too slow, for no known reason, and Fe(CO)4 with H2, which changes spin, 20,000 times too fast. Its 20 activation energies are off by 7 kJ/mol (42%), which missed. In that order CCSD(T), which lacks that Ti case, is off by 6%, 16%, elevenfold, eightfold and 21%. Four more cases have no calculated rate. Nearly all the rates are of silanes and germanes, and none is of Mo, W, Ru, Rh or Ir, nor of an exchange between centres, a silylation, an addition to an oxo or a transfer of O.", "In 47 random cases with a rate, most of them small, a separate search from other random starts gave one over ten times higher in 1 (2%), by 300,000 times, and over ten times lower in 2.", "DFT refines only the potential's lowest saddle for a stage, unless that fails. "], "molecules": {"Ni(tmeda)Cl2": {"spin": "triplet", "reacting_bonds": ["C–H 1.11 Å, order 0.93"], "charges_e": ["Ni +0.28", "C -0.02"], "dipole_D": 8.09, "symmetry_number": 2}, "Cl": {"spin": "doublet", "dipole_D": 0.0, "symmetry_number": 1}, "Ni(CH3N(CH3)CH2CHN(CH3)CH3)Cl2": {"spin": "doublet", "charges_e": ["Ni +0.19"], "dipole_D": 7.64, "symmetry_number": 1}, "HCl": {"spin": "singlet", "reacting_bonds": ["Cl–H 1.28 Å, order 0.99"], "charges_e": ["Cl -0.13"], "dipole_D": 1.26, "symmetry_number": 1}}, "reaction_enthalpy_at_298_K_kJ_mol": {"ωB97M-V": -56.1, "PW6B95-D3(BJ)": -79.6, "PBE0-D3(BJ)": -74.2, "r²SCAN-D4": -100.4, "range": "44.3 kJ/mol, 57% of their mean size", "signs": "agree"}, "of_which_zero_point_kJ_mol": -18.6, "reaction_entropy_at_298_K_J_mol_K": 39.8, "ωB97M-V_reaction_free_energy_at_1_bar_kJ_mol": {"100 °C": -70.7, "200 °C": -74.3, "300 °C": -77.9, "400 °C": -81.4}, "paths": [{"whole_spin": "doublet", "tries": 176, "path": "The lowest found. A lower one may exist.", "stages": [{"saddle_between": "the reactants' complex and the products' complex, by descents on the potential, whose saddle is like this one", "imaginary_mode_cm-1": "592i", "enthalpy_over_the_free_reactants_at_298_K_kJ_mol": {"ωB97M-V": -31.6, "PW6B95-D3(BJ)": -48.3, "PBE0-D3(BJ)": -56.6, "r²SCAN-D4": -76.3, "range": "44.7 kJ/mol, 84% of their mean size", "signs": "agree"}, "of_which_zero_point_kJ_mol": -18.2, "entropy_at_298_K_J_mol_K": -119.4, "parting": ["C–H 1.37 Å, order 0.42"], "forming": ["Cl–H 1.49 Å, order 0.61"], "charge_on_the_first_reactants_atoms_e": 0.23, "spin_on_them": 1.33, "structure_Å": "Ni 0.00 0.00 0.00; C 2.81 -0.88 -0.42; H 2.66 -1.31 0.58; H 3.58 -1.45 -0.97; H 3.13 0.16 -0.28; N 1.55 -0.88 -1.19; C 1.72 -0.15 -2.46; H 0.77 -0.12 -2.99; H 2.50 -0.64 -3.07; H 2.03 0.88 -2.24; C 0.93 -2.14 -1.35; H 1.85 -3.00 -1.90; H 0.16 -2.12 -2.13; C 0.51 -2.80 -0.06; H 1.37 -2.92 0.61; H 0.11 -3.81 -0.26; N -0.50 -1.94 0.62; C -0.42 -2.09 2.08; H -1.16 -1.43 2.55; H 0.57 -1.79 2.44; H -0.63 -3.14 2.38; C -1.86 -2.29 0.15; H -2.58 -1.57 0.57; H -1.91 -2.21 -0.94; H -2.12 -3.31 0.48; Cl -1.47 0.47 -1.58; Cl 1.05 0.91 1.70; Cl 2.90 -3.92 -2.41"}], "lowest_complexes_found": [{"what": "the reactants' complex", "enthalpy_over_the_free_reactants_at_298_K_kJ_mol": {"ωB97M-V": -76.6, "PW6B95-D3(BJ)": -96.2, "PBE0-D3(BJ)": -90.6, "r²SCAN-D4": -145.8, "range": "69.2 kJ/mol, 68% of their mean size", "signs": "agree"}, "entropy_at_298_K_J_mol_K": -151.3, "parting": ["C–H 1.10 Å, order 0.91"], "forming": ["Cl–H 2.64 Å, order 0.03"], "other_bonds_between_the_two": ["Ni–Cl 2.20 Å, order 0.83"], "charge_on_the_first_reactants_atoms_e": 0.25, "spin_on_them": 1.01}, {"what": "the products' complex", "enthalpy_over_the_free_reactants_at_298_K_kJ_mol": {"ωB97M-V": -90.8, "PW6B95-D3(BJ)": -115.7, "PBE0-D3(BJ)": -115.4, "r²SCAN-D4": -140.1, "range": "49.3 kJ/mol, 43% of their mean size", "signs": "agree"}, "entropy_at_298_K_J_mol_K": -93.2, "parting": ["C–H 3.32 Å, order 0.00"], "forming": ["Cl–H 1.32 Å, order 0.86"], "charge_on_the_first_reactants_atoms_e": 0.18, "spin_on_them": 1.0}]}], "rates": {"°C": [100, 200, 300, 400], "log10_rate_constant_cm3_per_molecule_and_s": {"ωB97M-V": [-9.4, -9.5, -9.8, -10.0], "PW6B95-D3(BJ)": [-9.4, -9.4, -9.3, -9.4], "PBE0-D3(BJ)": [-9.4, -9.4, -9.3, -9.3], "r²SCAN-D4": [-9.4, -9.4, -9.3, -9.3], "range": [0.0, 0.1, 0.5, 0.7]}, "ωB97M-V_log10_chance_per_collision": [0.0, -0.2, -0.5, -0.8], "ωB97M-V_limited_at_300_°C_by": "a saddle", "ωB97M-V_tunnelling_factor_at_the_highest_saddle": [1.0, 1.0, 1.0, 1.0]}, "doubts": ["Some of these results are doubtful; see the notes after them."], "notes_on_the_results": {"doubts": ["Ni(CH3N(CH3)CH2CHN(CH3)CH3)Cl2 mixes spins (⟨S²⟩ is 1.17 in ωB97M-V, for 0.75), so one determinant describes it poorly, and nothing was projected out.", "The doublet saddle mixes spins (⟨S²⟩ is 1.70 in ωB97M-V, for 0.75), so one determinant describes it poorly, and nothing was projected out.", "A complex mixes spins (⟨S²⟩ is 1.16 in ωB97M-V, for 0.75), so one determinant describes it poorly, and nothing was projected out.", "On the potential the doublet saddle's descent towards the reactants stops in a strained form, about 28 kJ/mol over them. The way between the two wasn't sought, so the barrier may be higher.", "Its highest saddle lies below the free reactants in electronic energy, where transition-state theory overstates the rate. No barrier was sought on the way into the complex before it."]}, "run_times": ["search over shapes, conformers and spins, with the learned potential OrbMol-v2, 2 runs (26 to 27 atoms): 125 to 150 s each on 16 vCPUs (AMD EPYC, Intel Xeon).", "ωB97X-D3(BJ) relaxations and vibrations, and single points in four functionals, in PySCF, 2 runs (26 to 27 atoms): 5,583 to 8,752 s each on 16 vCPUs (Intel Xeon).", "ωB97X-D3(BJ) relaxations and vibrations, and single points in four functionals, in PySCF, 2 runs (1 to 2 atoms): 4 to 8 s each on 4 vCPUs (AMD EPYC).", "search over shapes, conformers and spins, with the learned potential OrbMol-v2 (2 atoms): 10 s on 4 vCPUs (AMD EPYC).", "search for a reaction's path, with the learned potential OrbMol-v2, 2 runs (28 atoms): 1,551 to 1,781 s each on 16 vCPUs (AMD EPYC).", "ωB97X-D3(BJ) saddle search and vibrations, and single points in four functionals, in PySCF (28 atoms): 16,813 s on 16 vCPUs (AMD EPYC).", "ωB97X-D3(BJ) relaxation of a complex, its vibrations, and single points in four functionals, in PySCF, 2 runs (28 atoms): 6,382 to 9,103 s each on 16 vCPUs (AMD EPYC)."]}